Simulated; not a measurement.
{"material": "Pm-3m TmIn₃(100) on C2/c GdNbO₄(110)", "family": "metals on semiconductors and insulators", "design": {"substrate": "GdNbO4", "film": "TmIn3", "fit": 1}, "method": "One abrupt interface between two stoichiometric slabs in vacuum, at 0 K, with the film strained to the substrate. Indices are on the axes of each space group's standard setting. Each crystal was relaxed beforehand in r²SCAN+rVV10 in VASP. The learned potential PET-MAD ranked its faces and endings, and with D3 chose the arrangement, and but for magnetic metals and some other magnets set the film's thinning and inner displacements and each slab's far face, which DFT holds as they are. r²SCAN+rVV10 in our DFT code (PAW, 480 eV, dipole correction) relaxed up to 6 Å on each side of the interface, and the same atoms of each slab alone, for up to three pairs of endings. The values are those of the pair with the highest work of separation less the cost of its two cuts, which is the potential's less what the bare slabs gain in DFT. Band edges are those of the unstrained bulk crystals in HSE06, plus any spin–orbit shift from r²SCAN in VASP, lined up by the atoms' potentials in each slab's middle, and followed to the interface along any field there.", "check_against_measurements": {"summary": "The barriers were compared with published measurements on 249 pairs, whatever face was measured and with a pair's two barriers related by its measured gap, and were 0.45 eV off for electrons and 0.53 for holes (root mean square), with the largest misses on wide gaps. Their differences between two substrates under one metal beat predicting none, though for electrons only narrowly without the gaps of over 5 eV, but those between two metals on one substrate didn't: they were 0.44 eV off against 0.38, though 70% of those measured at 0.2 eV or more had the right sign. The works were compared with those of 62 pairs, mostly from liquid drops on ceramics or glass and then raised by 28% (the median by which the solid metals' calculated surface energies exceed their liquids' measured surface tensions), and were 0.76 J/m² too high on average, most of all on nitrides, SiC and diamond, and their differences were worse than predicting none (1.04 against 0.54 J/m²). The dipole is unchecked. Where two metals' barriers were calculated to differ by 0.65 eV or more, the measured difference was typically a third of that, so a ranking of metals is the calculation's, and may not hold in real contacts. The 25 electron barriers that were calculated at 0.6 eV or less, with 1.5 eV or more for holes, were 0.5 eV too low on average. About a fifth of the library was added after this comparison: most of its magnets, ordered alloys and semimetals, every crystal of over 24 atoms, and those with Pr, Nd or a noble gas. Eleven electron barriers with those metals, seven of them Cr's, were then 0.77 eV off, or 0.43 without Cr on BN, which was 2.2 eV too low. Three more were stopped unfinished.", "properties": {"electron barrier": {"bar": "missed, with an error in a change of substrate of 0.63 eV, against a bar of 0.40 and 1.31 for predicting no change", "least_change_taken_as_resolved": "0.65 eV"}, "hole barrier": {"bar": "missed, with an error in a change of substrate of 0.80 eV, against a bar of 0.40 and 1.71 for predicting no change", "least_change_taken_as_resolved": "0.8 eV"}}, "failed": {"a barrier's change between two metals on one substrate": "an error of 0.44 eV, against a bar of 0.40 and 0.38 for predicting no change", "work of separation": "an error in a change of 1.04 J/m², against a bar of 0.45 and 0.54 for predicting no change"}}, "known_limit": "Against measurements of liquid metals on crystals with a gap, this method's works of separation did worse than predicting no change. They are those of ideal, clean faces, and can be many times the measured ones, above all on diamond, SiC and nitrides. Where our DFT code holds a lanthanide's 4f shell in the core, it uses pslibrary's PAW files with an added f projector. That projector was set by agreement with VASP, so a repeat in VASP isn't wholly independent.", "warnings": ["The 4f electrons of Gd and Tm are held in the core, as for a trivalent atom, by pslibrary's PAW files with an added f projector that was set by agreement with VASP.", "Nothing tests how far the two crystals would react in time, or whether this interface could be grown. Other faces, endings or oxygen contents can give very different values."], "caution": "Some of these results are doubtful; see the notes after them.", "substrate": {"formula": "GdNbO4", "space_group": "C2/c", "lattice_lengths_A": [7.089, 11.015, 5.095], "face": "(110)", "cells_in_the_ending": 1, "outer_planes_before_relaxing": "GdO, O at 0.5 Å, O at 0.8 Å, NbO at 1.4 Å", "on_the_relaxed_bare_face": "each element's outermost atom lies at a depth of 0.0 Å for O, 0.4 Å for Gd and 1.3 Å for Nb", "hse06_gap_eV": 5.19, "r2scan_rvv10_gap_without_spin_orbit_coupling_eV": 4.12, "spin_orbit_coupling_included": true, "bare_ionisation_energy_eV": 6.19, "bare_electron_affinity_eV": 1.0}, "film": {"formula": "TmIn3", "space_group": "Pm-3m", "lattice_lengths_A": [4.554, 4.554, 4.554], "face": "(100)", "cells_in_the_ending": 1, "outer_planes_before_relaxing": "TmIn, In₂ at 2.3 Å", "on_the_relaxed_bare_face": "each element's outermost atom lies at a depth of 0.0 Å for In and 0.2 Å for Tm", "note": "The lattice lengths are the unstrained crystal's, and the bare levels the strained film's.", "bare_work_function_eV": 3.65}, "fit": "3 cells of TmIn₃(100) on 2 of GdNbO₄(110), with [011] along [1-10], in 62.3 Å² and 132 atoms; the film is strained by +2.6% and −2.5% in the plane and +0.0% along its normal", "values": {"electron_barrier_eV": 0.83, "hole_barrier_eV": 4.35, "work_of_separation_J_per_m2": 1.32, "shortest_distance_across_A": 2.16, "interface_dipole_eV": 1.82}, "standard_errors": {}, "definitions": {"electron_barrier_eV": "The substrate's conduction edge less the Fermi level.", "hole_barrier_eV": "The Fermi level less the substrate's valence edge.", "work_of_separation_J_per_m2": "The energy to part the interface into two relaxed slabs, with the film still strained.", "shortest_distance_across_A": "The shortest distance between an atom of the substrate and one of the film.", "interface_dipole_eV": "How far joining raises the film's levels against the substrate's, from where a common vacuum level puts them."}, "search": ["the learned potential PET-MAD, with D3's dispersion, relaxed 32 placings of 2 pairs of endings, and has a work of separation of 1.45 J/m² for this one", "GdNbO₄ ends, before relaxing and in one cell of its face, in GdO, O at 0.5 Å, O at 0.8 Å, NbO at 1.4 Å", "TmIn₃ ends, before relaxing and in one cell of its face, in TmIn, In₂ at 2.3 Å", "the potential has no spin, and was given Y in place of Gd and Y in place of Tm"], "other_endings": ["in the same DFT with TmIn₃ ending in In₂, TmIn at 2.3 Å, which ranks 0.65 J/m² behind: electron barrier 1.94 eV, hole barrier 3.24 eV, dipole +1.36 eV and work of separation 0.67 J/m², with a bare work function of 4.30 eV for TmIn₃ and In–O nearest across (its joined cell's furthest atom, of In, moved 0.44 Å)"], "bonding": "shortest distance across 2.16 Å (Tm–O, the film's atom first); contacts within 1.17 times their covalent radii and 0.7 Å of both atoms' shortest: Tm–O 11.2 per nm² at 2.16–2.40 Å, In–Gd 4.8 per nm² at 3.03–3.24 Å", "structure": {"cell_A": [[-2.349, 6.114, 0.0], [-7.841, -6.114, 0.0], [0.0, 0.0, 46.08]], "symbols": "Gd O O O Nb O O Nb O O O Gd Gd O O O Nb O O Nb O O O Gd Gd O O O Nb O O Nb O O O Gd Gd O O O Nb O O Nb O O O Gd Gd O O O Nb O O Nb O O O Gd Gd O O O Nb O O Nb O O O Gd Gd O O O Nb O O Nb O O O Gd Gd O O O Nb O O Nb O O O Gd In In Tm In In In Tm In In In Tm In In In Tm In In In Tm In In In Tm In In In Tm In In In Tm In In In Tm In", "substrate_atoms": 96, "positions_from_the_learned_potential_A": [[-2.55, -1.77, 7.43], [-1.1, -0.03, 6.96], [-4.07, 2.26, 7.54], [-1.44, 2.84, 7.88], [-5.23, 0.91, 8.21], [-3.88, -0.42, 8.54], [-3.79, 4.39, 9.22], [-2.58, 2.93, 9.39], [-1.24, 1.06, 9.8], [-3.75, 1.69, 10.26], [-9.24, -2.45, 10.61], [-2.84, -0.45, 10.66], [-5.36, 2.08, 11.86], [-4.06, 4.05, 11.89], [-4.42, -0.1, 12.29], [-1.88, 0.53, 12.6], [-2.83, 4.71, 13.11], [-1.63, 3.31, 13.37], [-4.22, 2.1, 13.86], [-3.03, 0.71, 14.13], [-1.63, -1.23, 14.63], [-4.18, -0.6, 14.94], [-1.83, 1.37, 15.38], [-5.57, 3.33, 15.39], [-0.68, -0.22, 16.62], [-4.42, 1.74, 16.64], [-2.07, 3.71, 17.08], [-4.62, 4.34, 17.38], [-3.22, 2.4, 17.89], [-2.03, 1.01, 18.15], [-4.62, -0.2, 18.65], [-3.42, -1.6, 18.91], [-4.38, 2.58, 19.42], [-1.83, 3.21, 19.72], [-2.23, -0.93, 20.18], [-0.87, 1.01, 20.08], [-3.43, 3.58, 21.32], [-4.88, -0.55, 21.42], [-2.4, 1.38, 21.84], [-4.94, 2.04, 22.21], [-3.65, 0.14, 22.6], [-2.52, -1.33, 22.86], [-2.34, 3.47, 23.49], [-1.04, 2.12, 23.57], [-4.8, 0.35, 24.18], [-2.21, 0.84, 24.51], [-5.13, 2.91, 25.15], [-3.66, 4.81, 24.68], [-7.65, -1.77, 7.43], [-6.2, -0.03, 6.96], [-6.82, -3.85, 7.54], [-6.54, 2.84, 7.88], [-7.98, -5.2, 8.21], [-8.98, -0.42, 8.54], [-6.53, -1.72, 9.22], [-5.33, -3.18, 9.39], [-6.34, 1.06, 9.8], [-6.49, -4.42, 10.26], [-4.14, -2.45, 10.61], [-7.94, -0.45, 10.66], [-8.11, -4.03, 11.86], [-6.8, -2.06, 11.89], [-9.52, -0.1, 12.29], [-6.97, 0.53, 12.6], [-5.57, -1.41, 13.11], [-4.38, -2.8, 13.37], [-6.97, -4.01, 13.86], [-8.12, 0.71, 14.13], [-6.72, -1.23, 14.63], [-9.27, -0.6, 14.94], [-6.93, 1.37, 15.38], [-8.32, -2.78, 15.39], [-5.77, -0.22, 16.62], [-7.16, -4.38, 16.64], [-4.82, -2.41, 17.08], [-7.37, -1.77, 17.38], [-5.97, -3.71, 17.89], [-7.13, 1.01, 18.15], [-9.71, -0.2, 18.65], [-8.52, -1.6, 18.91], [-7.12, -3.54, 19.42], [-4.57, -2.9, 19.72], [-7.32, -0.92, 20.18], [-5.98, 1.03, 20.08], [-6.17, -2.54, 21.32], [-9.95, -0.6, 21.41], [-7.47, 1.41, 21.86], [-7.69, -4.13, 22.07], [-8.7, 0.11, 22.57], [-7.56, -1.34, 22.84], [-5.05, -2.55, 23.47], [-6.18, 2.16, 23.67], [-7.57, -5.89, 24.11], [-7.41, 0.85, 24.45], [-7.62, -3.34, 24.78], [-6.39, -1.27, 24.74], [-1.46, 3.8, 39.12], [-4.47, 2.78, 39.1], [-2.38, 1.76, 36.63], [-3.56, 4.82, 36.75], [-1.47, 3.8, 34.36], [-4.47, 2.78, 34.36], [-2.42, 1.73, 32.07], [-3.54, 4.85, 31.92], [-1.49, 3.79, 29.87], [-4.35, 2.64, 29.51], [-3.73, 1.29, 26.05], [-3.33, 5.03, 27.66], [-7.47, 1.76, 39.12], [-0.29, 0.74, 39.1], [-8.39, -0.28, 36.63], [-7.22, -3.33, 36.75], [-7.48, 1.76, 34.36], [-0.29, 0.74, 34.36], [-8.4, -0.24, 32.13], [-7.23, -3.32, 32.13], [-7.61, 1.74, 29.64], [-8.11, -5.18, 29.63], [-6.64, -4.96, 26.06], [-8.11, -2.1, 27.3], [-3.3, -0.28, 39.12], [-6.3, -1.3, 39.1], [-4.21, -2.32, 36.63], [-5.39, 0.74, 36.75], [-3.3, -0.28, 34.36], [-6.3, -1.3, 34.36], [-4.14, -2.35, 32.0], [-5.41, 0.72, 31.93], [-3.27, -0.21, 29.55], [-6.29, -1.47, 29.84], [-3.97, -2.44, 27.34], [-6.12, 0.25, 27.59]], "relaxed_positions_A": [[-2.55, -1.77, 7.43], [-1.1, -0.03, 6.96], [-4.07, 2.26, 7.54], [-1.44, 2.84, 7.88], [-5.23, 0.91, 8.21], [-3.88, -0.42, 8.54], [-3.79, 4.39, 9.22], [-2.58, 2.93, 9.39], [-1.24, 1.06, 9.8], [-3.75, 1.69, 10.26], [-9.24, -2.45, 10.61], [-2.84, -0.45, 10.66], [-5.36, 2.08, 11.86], [-4.06, 4.05, 11.89], [-4.42, -0.1, 12.29], [-1.88, 0.53, 12.6], [-2.83, 4.71, 13.11], [-1.63, 3.31, 13.37], [-4.22, 2.1, 13.86], [-3.03, 0.71, 14.13], [-1.63, -1.23, 14.63], [-4.18, -0.6, 14.94], [-1.83, 1.37, 15.38], [-5.57, 3.33, 15.39], [-0.68, -0.22, 16.62], [-4.42, 1.74, 16.64], [-2.07, 3.71, 17.08], [-4.62, 4.34, 17.38], [-3.22, 2.4, 17.89], [-2.03, 1.01, 18.15], [-4.62, -0.2, 18.65], [-3.42, -1.6, 18.91], [-4.38, 2.58, 19.42], [-1.83, 3.21, 19.72], [-2.25, -0.93, 20.16], [-0.88, 1.02, 20.17], [-3.48, 3.58, 21.43], [-4.89, -0.49, 21.5], [-2.44, 1.43, 21.88], [-4.94, 2.09, 22.45], [-3.74, 0.28, 22.73], [-2.55, -1.19, 22.92], [-2.28, 3.57, 23.51], [-1.04, 2.17, 23.62], [-4.79, 0.36, 24.39], [-2.26, 0.95, 24.57], [-4.81, 2.92, 25.39], [-3.65, 4.87, 24.73], [-7.65, -1.77, 7.43], [-6.2, -0.03, 6.96], [-6.82, -3.85, 7.54], [-6.54, 2.84, 7.88], [-7.98, -5.2, 8.21], [-8.98, -0.42, 8.54], [-6.53, -1.72, 9.22], [-5.33, -3.18, 9.39], [-6.34, 1.06, 9.8], [-6.49, -4.42, 10.26], [-4.14, -2.45, 10.61], [-7.94, -0.45, 10.66], [-8.11, -4.03, 11.86], [-6.8, -2.06, 11.89], [-9.52, -0.1, 12.29], [-6.97, 0.53, 12.6], [-5.57, -1.41, 13.11], [-4.38, -2.8, 13.37], [-6.97, -4.01, 13.86], [-8.12, 0.71, 14.13], [-6.72, -1.23, 14.63], [-9.27, -0.6, 14.94], [-6.93, 1.37, 15.38], [-8.32, -2.78, 15.39], [-5.77, -0.22, 16.62], [-7.16, -4.38, 16.64], [-4.82, -2.41, 17.08], [-7.37, -1.77, 17.38], [-5.97, -3.71, 17.89], [-7.13, 1.01, 18.15], [-9.71, -0.2, 18.65], [-8.52, -1.6, 18.91], [-7.12, -3.54, 19.42], [-4.57, -2.9, 19.72], [-7.32, -0.94, 20.15], [-5.99, 1.04, 20.18], [-6.14, -2.55, 21.39], [-9.96, -0.6, 21.45], [-7.63, 1.34, 21.73], [-7.75, -4.08, 22.1], [-8.69, 0.08, 22.62], [-7.55, -1.37, 22.89], [-5.03, -2.62, 23.42], [-6.23, 2.2, 24.14], [-7.59, -5.81, 24.15], [-7.49, 0.77, 24.44], [-7.66, -3.32, 24.88], [-6.29, -1.37, 24.83], [-1.45, 3.84, 39.06], [-4.46, 2.82, 39.05], [-2.37, 1.8, 36.57], [-3.54, 4.86, 36.7], [-1.45, 3.84, 34.3], [-4.45, 2.83, 34.3], [-2.41, 1.78, 32.07], [-3.55, 4.9, 31.95], [-1.49, 3.83, 29.94], [-4.29, 2.65, 29.51], [-3.68, 1.22, 26.18], [-3.22, 5.12, 27.71], [-7.46, 1.8, 39.06], [-0.28, 0.78, 39.05], [-8.38, -0.23, 36.57], [-7.2, -3.29, 36.7], [-7.46, 1.81, 34.3], [-0.28, 0.79, 34.3], [-8.36, -0.18, 32.13], [-7.22, -3.29, 32.12], [-7.57, 1.81, 29.68], [-8.1, -5.12, 29.68], [-6.59, -4.87, 26.03], [-7.93, -2.13, 27.48], [-3.28, -0.24, 39.06], [-6.29, -1.25, 39.05], [-4.2, -2.27, 36.57], [-5.37, 0.79, 36.7], [-3.28, -0.23, 34.3], [-6.29, -1.25, 34.3], [-4.13, -2.32, 32.02], [-5.36, 0.78, 31.94], [-3.25, -0.25, 29.56], [-6.23, -1.38, 29.93], [-3.84, -2.56, 27.24], [-6.14, 0.3, 27.6]], "largest_force_eV_per_A": 0.068}, "notes_on_the_results": {"warnings": ["The joined cell has rearranged, moving an atom of Tm in TmIn₃ by 2.1 Å, and another search could end elsewhere.", "The crystals have begun to react or mix, and the values include that. These atoms have lost at least half of their shortest bonds to their own crystal, and are bonded to the other: 1 Tm of TmIn₃ (from In to O)."]}, "run_times": ["structure search with the learned potential PET-MAD and D3 (132 atoms): 267 s on 16 vCPUs (AMD EPYC).", "r²SCAN+rVV10 potentials and edges of a bulk crystal in our DFT code (12 atoms): 18 s on 16 vCPUs (AMD EPYC).", "HSE06 band edges of a bulk crystal in our DFT code (12 atoms): 48 s on 16 vCPUs (AMD EPYC).", "r²SCAN+rVV10 relaxation of a slab in our DFT code, 5 runs (96 to 132 atoms): 395 to 4,624 s each on 16 vCPUs (Intel Xeon).", "r²SCAN+rVV10 single point of a slab in our DFT code, 3 runs (96 to 132 atoms): 448 to 5,636 s each on 16 vCPUs (Intel Xeon).", "r²SCAN+rVV10 relaxation of a slab in our DFT code, 2 runs (36 atoms): 86 to 91 s each on 16 vCPUs (Intel Xeon).", "r²SCAN+rVV10 single point of a slab in our DFT code, 2 runs (36 atoms): 50 to 71 s each on 16 vCPUs (Intel Xeon)."]}